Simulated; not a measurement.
{"material": "Pmmn Cu₃Sn(100) on Pnnm FeSe₂(010)", "family": "metals on semiconductors and insulators", "design": {"substrate": "FeSe2", "film": "Cu3Sn", "fit": 1}, "method": "One abrupt interface between two stoichiometric slabs in vacuum, at 0 K, with the film strained to the substrate. Indices are on the axes of each space group's standard setting. Each crystal was relaxed beforehand in r²SCAN+rVV10 in VASP. The learned potential PET-MAD ranked its faces and endings, and with D3 chose the arrangement, and but for magnetic metals and some other magnets set the film's thinning and inner displacements and each slab's far face, which DFT holds as they are. r²SCAN+rVV10 in our DFT code (PAW, 480 eV, dipole correction) relaxed up to 6 Å on each side of the interface, and the same atoms of each slab alone, for up to three pairs of endings. The values are those of the pair with the highest work of separation less the cost of its two cuts, which is the potential's less what the bare slabs gain in DFT. Band edges are those of the unstrained bulk crystals in HSE06, plus any spin–orbit shift, lined up by the atoms' potentials in each slab's middle, and followed to the interface along any field there. The spin–orbit shifts of FeSe₂ are from r²SCAN in VASP.", "check_against_measurements": {"summary": "The barriers were compared with published measurements on 249 pairs, whatever face was measured and with a pair's two barriers related by its measured gap, and were 0.45 eV off for electrons and 0.53 for holes (root mean square), with the largest misses on wide gaps. Their differences between two substrates under one metal beat predicting none, though for electrons only narrowly without the gaps of over 5 eV, but those between two metals on one substrate didn't: they were 0.44 eV off against 0.38, though 70% of those measured at 0.2 eV or more had the right sign. The works were compared with those of 62 pairs, mostly from liquid drops on ceramics or glass and then raised by 28% (the median by which the solid metals' calculated surface energies exceed their liquids' measured surface tensions), and were 0.76 J/m² too high on average, most of all on nitrides, SiC and diamond, and their differences were worse than predicting none (1.04 against 0.54 J/m²). The dipole is unchecked. Where two metals' barriers were calculated to differ by 0.65 eV or more, the measured difference was typically a third of that, so a ranking of metals is the calculation's, and may not hold in real contacts. The 25 electron barriers that were calculated at 0.6 eV or less, with 1.5 eV or more for holes, were 0.5 eV too low on average. About a fifth of the library was added after this comparison: most of its magnets, ordered alloys and semimetals, every crystal of over 24 atoms, and those with Pr, Nd or a noble gas. Eleven electron barriers with those metals, seven of them Cr's, were then 0.77 eV off, or 0.43 without Cr on BN, which was 2.2 eV too low. Three more were stopped unfinished.", "properties": {"electron barrier": {"bar": "missed, with an error in a change of substrate of 0.63 eV, against a bar of 0.40 and 1.31 for predicting no change", "least_change_taken_as_resolved": "0.65 eV"}, "hole barrier": {"bar": "missed, with an error in a change of substrate of 0.80 eV, against a bar of 0.40 and 1.71 for predicting no change", "least_change_taken_as_resolved": "0.8 eV"}}, "failed": {"a barrier's change between two metals on one substrate": "an error of 0.44 eV, against a bar of 0.40 and 0.38 for predicting no change", "work of separation": "an error in a change of 1.04 J/m², against a bar of 0.45 and 0.54 for predicting no change"}}, "known_limit": "Against measurements of liquid metals on crystals with a gap, this method's works of separation did worse than predicting no change. They are those of ideal, clean faces, and can be many times the measured ones, above all on diamond, SiC and nitrides.", "warnings": ["Nothing tests how far the two crystals would react in time, or whether this interface could be grown. Other faces, endings or oxygen contents can give very different values."], "caution": "Some of these results are doubtful; see the notes after them.", "substrate": {"formula": "FeSe2", "space_group": "Pnnm", "lattice_lengths_A": [4.77, 5.745, 3.572], "face": "(010)", "cells_in_the_ending": 1, "outer_planes_before_relaxing": "Se, Fe at 0.8 Å, Se at 1.5 Å, Se at 2.9 Å", "on_the_relaxed_bare_face": "each element's outermost atom lies at a depth of 0.0 Å for Se and 0.9 Å for Fe", "hse06_gap_eV": 1.55, "r2scan_rvv10_gap_without_spin_orbit_coupling_eV": 0.79, "spin_orbit_coupling_included": true, "bare_ionisation_energy_eV": 5.53, "bare_electron_affinity_eV": 3.98}, "film": {"formula": "Cu3Sn", "space_group": "Pmmn", "lattice_lengths_A": [4.282, 5.459, 4.757], "face": "(100)", "cells_in_the_ending": 1, "outer_planes_before_relaxing": "Cu₃Sn, Cu₃Sn at 2.1 Å", "on_the_relaxed_bare_face": "each element's outermost atom lies at a depth of 0.0 Å for Sn and 0.3 Å for Cu", "note": "The lattice lengths are the unstrained crystal's, and the bare levels the strained film's.", "bare_work_function_eV": 4.73}, "fit": "2 cells of Cu₃Sn(100) on 3 of FeSe₂(010), with [001] along [100], in 51.1 Å² and 120 atoms; the film is strained by +0.3% and −1.9% in the plane and +1.0% along its normal", "values": {"electron_barrier_eV": 0.99, "hole_barrier_eV": 0.57, "work_of_separation_J_per_m2": 1.32, "shortest_distance_across_A": 2.32, "interface_dipole_eV": -0.24}, "standard_errors": {}, "definitions": {"electron_barrier_eV": "The substrate's conduction edge less the Fermi level.", "hole_barrier_eV": "The Fermi level less the substrate's valence edge.", "work_of_separation_J_per_m2": "The energy to part the interface into two relaxed slabs, with the film still strained.", "shortest_distance_across_A": "The shortest distance between an atom of the substrate and one of the film.", "interface_dipole_eV": "How far joining raises the film's levels against the substrate's, from where a common vacuum level puts them."}, "search": ["the learned potential PET-MAD, with D3's dispersion, relaxed 32 placings, and has a work of separation of 1.43 J/m² for this one", "FeSe₂ ends, before relaxing and in one cell of its face, in Se, Fe at 0.8 Å, Se at 1.5 Å, Se at 2.9 Å", "Cu₃Sn ends, before relaxing and in one cell of its face, in Cu₃Sn, Cu₃Sn at 2.1 Å"], "other_endings": [], "bonding": "shortest distance across 2.32 Å (Cu–Se, the film's atom first); contacts within 1.17 times their covalent radii and 0.7 Å of both atoms' shortest: Cu–Se 11.7 per nm² at 2.32–2.91 Å, Sn–Fe 2.0 per nm² at 2.73 Å, Sn–Se 2.0 per nm² at 2.90 Å, Cu–Fe 3.9 per nm² at 3.01–3.02 Å", "structure": {"cell_A": [[0.0, 4.77, 0.0], [-10.715, 0.0, 0.0], [0.0, 0.0, 48.0]], "symbols": "Se Fe Se Se Fe Se Se Fe Se Se Fe Se Se Fe Se Se Fe Se Se Fe Se Se Fe Se Se Fe Se Se Fe Se Se Fe Se Se Fe Se Se Fe Se Se Fe Se Se Fe Se Se Fe Se Se Fe Se Se Fe Se Se Fe Se Se Fe Se Se Fe Se Se Fe Se Se Fe Se Se Fe Se Cu Cu Cu Sn Cu Cu Cu Sn Cu Cu Cu Sn Cu Cu Cu Sn Cu Cu Cu Sn Cu Cu Cu Sn Cu Cu Cu Sn Cu Cu Cu Sn Cu Cu Cu Sn Cu Cu Cu Sn Cu Cu Cu Sn Cu Cu Cu Sn", "substrate_atoms": 72, "positions_from_the_learned_potential_A": [[-7.14, 3.74, 6.63], [-5.36, 2.48, 7.53], [-7.14, 1.02, 8.1], [-5.36, 3.42, 9.54], [-7.14, 4.76, 10.29], [-5.36, 1.37, 11.04], [-7.14, 3.75, 12.4], [-5.36, 2.39, 13.16], [-7.14, 1.02, 13.91], [-5.36, 3.4, 15.28], [-7.14, 0.0, 16.03], [-5.36, 1.37, 16.78], [-7.14, 3.75, 18.15], [-5.36, 2.39, 18.9], [-7.14, 1.02, 19.65], [-5.36, 3.4, 21.02], [-7.14, 0.0, 21.77], [-5.36, 1.37, 22.52], [-7.14, 3.75, 23.89], [-5.35, 2.38, 24.65], [-7.13, 1.03, 25.38], [-5.35, 3.42, 26.8], [-7.15, 0.05, 27.44], [-5.36, 1.3, 28.25], [-3.57, 3.74, 6.63], [-1.79, 2.48, 7.53], [-3.57, 1.02, 8.1], [-1.79, 3.42, 9.54], [-3.57, 4.76, 10.29], [-1.79, 1.37, 11.04], [-3.57, 3.75, 12.4], [-1.79, 2.39, 13.16], [-3.57, 1.02, 13.91], [-1.79, 3.4, 15.28], [-3.57, 0.0, 16.03], [-1.79, 1.37, 16.78], [-3.57, 3.75, 18.15], [-1.79, 2.39, 18.9], [-3.57, 1.02, 19.65], [-1.79, 3.4, 21.02], [-3.57, 0.0, 21.77], [-1.79, 1.37, 22.52], [-3.57, 3.75, 23.89], [-1.79, 2.38, 24.65], [-3.57, 1.02, 25.39], [-1.78, 3.41, 26.8], [-3.57, 0.01, 27.46], [-1.77, 1.3, 28.25], [-0.0, 3.74, 6.63], [-8.93, 2.48, 7.53], [-0.0, 1.02, 8.1], [-8.93, 3.42, 9.54], [-0.0, 4.76, 10.29], [-8.93, 1.37, 11.04], [0.0, 3.75, 12.4], [-8.93, 2.39, 13.16], [0.0, 1.02, 13.91], [-8.93, 3.4, 15.28], [0.0, 0.0, 16.03], [-8.93, 1.37, 16.78], [0.0, 3.75, 18.15], [-8.93, 2.39, 18.9], [0.0, 1.02, 19.65], [-8.93, 3.4, 21.02], [0.0, 0.0, 21.77], [-8.93, 1.37, 22.52], [-0.0, 3.75, 23.89], [-8.93, 2.38, 24.64], [-0.0, 1.03, 25.38], [-8.92, 3.45, 26.75], [-10.7, 0.04, 27.44], [-8.93, 1.4, 28.23], [-8.92, 2.46, 41.05], [-7.55, 0.25, 41.04], [-4.93, 0.25, 41.04], [-6.24, 2.63, 41.37], [-6.24, 4.25, 38.95], [-7.53, 1.76, 38.97], [-4.95, 1.76, 38.97], [-8.92, 4.14, 38.95], [-8.92, 2.42, 36.83], [-7.57, 0.25, 36.82], [-4.91, 0.25, 36.82], [-6.24, 2.63, 36.79], [-6.23, 4.35, 34.67], [-7.6, 1.73, 34.69], [-4.87, 1.72, 34.67], [-8.92, 4.12, 34.69], [-8.92, 2.43, 32.58], [-7.58, 0.24, 32.55], [-4.86, 0.21, 32.44], [-6.25, 2.63, 32.59], [-6.28, 4.25, 30.42], [-7.6, 1.71, 30.45], [-4.96, 1.81, 30.5], [-8.92, 4.06, 30.35], [-3.56, 2.46, 41.05], [-2.19, 0.25, 41.04], [-10.29, 0.25, 41.04], [-0.88, 2.63, 41.37], [-0.88, 4.25, 38.95], [-2.18, 1.76, 38.97], [-10.3, 1.76, 38.97], [-3.56, 4.14, 38.95], [-3.56, 2.42, 36.83], [-2.21, 0.25, 36.82], [-10.27, 0.25, 36.82], [-0.88, 2.63, 36.79], [-0.89, 4.35, 34.67], [-2.26, 1.72, 34.67], [-10.24, 1.73, 34.69], [-3.56, 4.11, 34.64], [-3.56, 2.45, 32.49], [-2.26, 0.21, 32.43], [-10.26, 0.24, 32.55], [-0.86, 2.63, 32.59], [-0.84, 4.25, 30.41], [-2.16, 1.82, 30.5], [-10.24, 1.72, 30.45], [-3.56, 4.09, 30.07]], "relaxed_positions_A": [[-7.14, 3.74, 6.63], [-5.36, 2.48, 7.53], [-7.14, 1.02, 8.1], [-5.36, 3.42, 9.54], [-7.14, 4.76, 10.29], [-5.36, 1.37, 11.04], [-7.14, 3.75, 12.4], [-5.36, 2.39, 13.16], [-7.14, 1.02, 13.91], [-5.36, 3.4, 15.28], [-7.14, 0.0, 16.03], [-5.36, 1.37, 16.78], [-7.14, 3.75, 18.15], [-5.36, 2.39, 18.9], [-7.14, 1.02, 19.65], [-5.36, 3.4, 21.02], [-7.14, 0.0, 21.77], [-5.36, 1.37, 22.52], [-7.14, 3.75, 23.89], [-5.36, 2.38, 24.65], [-7.14, 1.03, 25.39], [-5.37, 3.42, 26.79], [-7.16, 0.02, 27.47], [-5.37, 1.31, 28.25], [-3.57, 3.74, 6.63], [-1.79, 2.48, 7.53], [-3.57, 1.02, 8.1], [-1.79, 3.42, 9.54], [-3.57, 4.76, 10.29], [-1.79, 1.37, 11.04], [-3.57, 3.75, 12.4], [-1.79, 2.39, 13.16], [-3.57, 1.02, 13.91], [-1.79, 3.4, 15.28], [-3.57, 0.0, 16.03], [-1.79, 1.37, 16.78], [-3.57, 3.75, 18.15], [-1.79, 2.39, 18.9], [-3.57, 1.02, 19.65], [-1.79, 3.4, 21.02], [-3.57, 0.0, 21.77], [-1.79, 1.37, 22.52], [-3.57, 3.75, 23.9], [-1.79, 2.38, 24.65], [-3.57, 1.02, 25.39], [-1.78, 3.42, 26.79], [-3.57, 0.0, 27.46], [-1.78, 1.31, 28.24], [-0.0, 3.74, 6.63], [-8.93, 2.48, 7.53], [-0.0, 1.02, 8.1], [-8.93, 3.42, 9.54], [-0.0, 4.76, 10.29], [-8.93, 1.37, 11.04], [0.0, 3.75, 12.4], [-8.93, 2.39, 13.16], [0.0, 1.02, 13.91], [-8.93, 3.4, 15.28], [0.0, 0.0, 16.03], [-8.93, 1.37, 16.78], [0.0, 3.75, 18.15], [-8.93, 2.39, 18.9], [0.0, 1.02, 19.65], [-8.93, 3.4, 21.02], [0.0, 0.0, 21.77], [-8.93, 1.37, 22.52], [-0.0, 3.75, 23.89], [-8.93, 2.39, 24.64], [-0.01, 1.03, 25.39], [-8.93, 3.46, 26.73], [-10.7, 0.02, 27.47], [-8.93, 1.42, 28.2], [-8.91, 2.54, 41.06], [-7.55, 0.33, 41.05], [-4.93, 0.33, 41.05], [-6.24, 2.71, 41.39], [-6.24, 4.33, 38.96], [-7.53, 1.84, 38.98], [-4.94, 1.84, 38.98], [-8.91, 4.22, 38.96], [-8.91, 2.5, 36.84], [-7.56, 0.33, 36.83], [-4.91, 0.33, 36.83], [-6.23, 2.71, 36.8], [-6.23, 4.41, 34.65], [-7.6, 1.79, 34.68], [-4.88, 1.79, 34.65], [-8.92, 4.17, 34.7], [-8.91, 2.53, 32.53], [-7.61, 0.32, 32.5], [-4.88, 0.26, 32.43], [-6.26, 2.69, 32.54], [-6.3, 4.29, 30.32], [-7.57, 1.79, 30.39], [-4.95, 1.84, 30.47], [-8.91, 4.11, 30.23], [-3.56, 2.54, 41.06], [-2.19, 0.33, 41.05], [-10.28, 0.33, 41.05], [-0.88, 2.71, 41.39], [-0.88, 4.33, 38.96], [-2.17, 1.84, 38.98], [-10.3, 1.84, 38.98], [-3.56, 4.22, 38.96], [-3.56, 2.5, 36.84], [-2.21, 0.33, 36.83], [-10.27, 0.33, 36.83], [-0.88, 2.71, 36.8], [-0.89, 4.41, 34.65], [-2.24, 1.79, 34.65], [-10.23, 1.79, 34.68], [-3.56, 4.17, 34.65], [-3.56, 2.5, 32.48], [-2.24, 0.26, 32.43], [-10.22, 0.32, 32.5], [-0.85, 2.69, 32.54], [-0.81, 4.3, 30.32], [-2.16, 1.84, 30.47], [-10.25, 1.79, 30.39], [-3.56, 4.12, 30.11]], "largest_force_eV_per_A": 0.057}, "notes_on_the_results": {"warnings": ["Alone, the slab of FeSe₂ has states deep in its gap, as a face that isn't fully reconstructed does. Its bare levels, the dipole and the work may therefore be far from a real surface's, and so may the line-up where the crystals hardly bond.", "The comparison with measurements had no search of the whole zone, and took every spin–orbit shift from r²SCAN, so it doesn't test how the edges of FeSe₂ are found here."]}, "run_times": ["structure search with the learned potential PET-MAD and D3 (120 atoms): 189 s on 16 vCPUs (AMD EPYC).", "r²SCAN+rVV10 potentials and edges of a bulk crystal in our DFT code (6 atoms): 6 s on 16 vCPUs (AMD EPYC).", "HSE06 band edges of a bulk crystal in our DFT code (6 atoms): 12 s on 16 vCPUs (AMD EPYC).", "r²SCAN+rVV10 relaxation of a slab in our DFT code, 3 runs (48 to 120 atoms): 64 to 539 s each on 16 vCPUs (AMD EPYC).", "r²SCAN+rVV10 single point of a slab in our DFT code, 3 runs (48 to 120 atoms): 71 to 1,694 s each on 16 vCPUs (AMD EPYC, Intel Xeon).", "HSE06 band edges of FeSe₂, at listed points and over the zone, in our DFT code (6 atoms): 11 s on 16 vCPUs (AMD EPYC)."]}